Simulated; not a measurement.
{"formula": "FrAgO", "space_group": "I4/mmm", "property": "effective masses", "method": {"name": "r²SCAN+rVV10 without spin–orbit coupling or phonons, as the bare bands' conductivity masses, averaged over each edge's carriers at 300 K", "program": "The DFT code and BoltzTraP2 26.3.1", "known_error": "In our tests against HSE06 with spin–orbit coupling, r²SCAN's mean masses were 8% off for the electrons of 12 semiconductors and 13% off for the holes of nine, which were mostly too light."}, "notes": ["A carrier's mass is the harmonic mean over directions.", "The distance to the next band is the least at one k-point, among the states within 0.1 eV of the edge.", "Spin–orbit coupling on its heavy atoms can change the masses markedly.", "The remaining notes are on the crystal's structure and ground state.", "Nearly all the compounds of Fr from which the hull is built are copies of like elements' compounds, so a missing competing phase is likelier than usual.", "r²SCAN+rVV10 puts Cu's and Ag's filled d levels too high, so such a compound's gap is typically 0.8 to 1.5 eV too narrow, and can close."], "values": {"electron_mass_mₑ": 0.44, "electron_masses_by_direction_mₑ": {"in the ab plane": 0.31, "along c": 2.7}, "electron_density_of_states_mass_mₑ": 0.6, "effective_density_of_conduction_states_at_300_K_per_cm3": 1.2e+19, "conduction_bottom_at": "Γ", "distance_to_the_next_conduction_band_eV": 0.21, "hole_mass_mₑ": 2.2, "hole_masses_by_direction_mₑ": {"in the ab plane": 5.6, "along c": 0.99}, "hole_density_of_states_mass_mₑ": 2.7, "effective_density_of_valence_states_at_300_K_per_cm3": 1.1e+20, "valence_top_at": "Γ", "distance_to_the_next_valence_band_eV": 0.38}, "structure": {"cell": {"a": 10.207, "c": 6.289}, "sites": [["Fr", "8i", 0.2996, 0, 0], ["Ag", "8h", 0.3583, 0.3583, 0], ["O", "8j", 0.2162, 0.5, 0]], "relaxed_in": "r²SCAN+rVV10", "starting_structure": "a guess, made by putting other elements into another crystal's structure, with its cell estimated from like compounds, by learned potentials and a fit to DFT's volumes"}, "ground_state": {"method": "r²SCAN+rVV10", "program": "dft", "energy_above_hull_meV_per_atom": 0, "magnetic_order": "none"}, "run_times": {"this_property": ["r²SCAN+rVV10 single point with band energies (12 atoms, 32 k-points, bands at 26 k-points): 44 s on 4 vCPUs (Intel Xeon).", "r²SCAN+rVV10 single point with band energies, 5 runs (12 atoms, 32 k-points): from 28 s (bands at 86 k-points) to 91 s (bands at 200 k-points) on 16 vCPUs (Intel Xeon), summing to 5.0 min.", "BoltzTraP2, band interpolation and Boltzmann transport (12 atoms, 4 bands, 374 irreducible k-points): 7 s on 4 vCPUs (Intel Xeon).", "Together these used 83 vCPU-minutes."]}}